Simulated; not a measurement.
{"formula": "AlSe", "space_group": "P6_3mc", "property": "infrared spectrum", "method": {"name": "r²SCAN+rVV10, from the harmonic vibrations at Γ and the Born charges, with the response to a field in r²SCAN", "program": "dft", "known_error": "In our tests of r²SCAN on 200 measured infrared and Raman lines of 41 crystals, half of the frequencies were within 1.6% and nine in ten within 7%, soft ones worst, but no intensity was compared with a measurement."}, "notes": ["By symmetry, the optical modes are 8E2, seen in Raman spectra alone; 7A1 + 7E1, seen in both Raman and infrared spectra; and 8B1, seen in neither.", "Only a few kinds of bond are examined in naming a mode's motion, so it may also stretch others.", "The lines are at their harmonic, transverse frequencies. Stability away from Γ wasn't calculated. Intensities are areas, averaged over directions and for a mole of the formula as it's written. A relative one has the largest as 100, and is null where symmetry forbids the line. Brackets give the direction of the field that is absorbed. Only the main shares of the kinetic energy are given.", "The remaining notes are on the crystal's structure and ground state.", "The gap in r²SCAN+rVV10 is typically 20 to 30% too narrow, by our tests."], "caution": "Some of these results are doubtful; see the notes after them.", "values": {"infrared_active_lines": 14, "strongest_line_cm-1": 298, "its_intensity_km_per_mol": 334, "total_intensity_km_per_mol": 464, "highest_polar_longitudinal_frequency_cm-1": 461, "lines": [{"frequency_cm-1": 14, "symmetry": "E2", "relative_intensity": null, "raman_active": true, "kinetic_energy": "Se 74%, Al 26%"}, {"frequency_cm-1": 14, "symmetry": "E2", "relative_intensity": null, "raman_active": true, "kinetic_energy": "Se 74%, Al 26%"}, {"frequency_cm-1": 21, "symmetry": "E1 (⊥ c)", "relative_intensity": 0, "raman_active": true, "kinetic_energy": "Se 74%, Al 26%"}, {"frequency_cm-1": 28, "symmetry": "B1", "relative_intensity": null, "raman_active": false, "kinetic_energy": "Se 74%, Al 26%"}, {"frequency_cm-1": 29, "symmetry": "B1", "relative_intensity": null, "raman_active": false, "kinetic_energy": "Se 75%, Al 25%"}, {"frequency_cm-1": 41, "symmetry": "A1 (∥ c)", "relative_intensity": 0, "raman_active": true, "kinetic_energy": "Se 74%, Al 26%"}, {"frequency_cm-1": 63, "symmetry": "E1 (⊥ c)", "relative_intensity": 0, "raman_active": true, "kinetic_energy": "Se 78%, Al 22%"}, {"frequency_cm-1": 64, "symmetry": "E2", "relative_intensity": null, "raman_active": true, "kinetic_energy": "Se 78%, Al 22%"}, {"frequency_cm-1": 64, "symmetry": "E2", "relative_intensity": null, "raman_active": true, "kinetic_energy": "Se 78%, Al 22%"}, {"frequency_cm-1": 66, "symmetry": "E1 (⊥ c)", "relative_intensity": 0, "raman_active": true, "kinetic_energy": "Se 78%, Al 22%"}, {"frequency_cm-1": 129, "symmetry": "A1 (∥ c)", "relative_intensity": 0, "raman_active": true, "kinetic_energy": "Se 94%"}, {"frequency_cm-1": 132, "symmetry": "B1", "relative_intensity": null, "raman_active": false, "kinetic_energy": "Se 94%"}, {"frequency_cm-1": 132, "symmetry": "B1", "relative_intensity": null, "raman_active": false, "kinetic_energy": "Se 94%"}, {"frequency_cm-1": 135, "symmetry": "A1 (∥ c)", "relative_intensity": 0, "raman_active": true, "kinetic_energy": "Se 94%"}, {"frequency_cm-1": 298, "symmetry": "E2", "relative_intensity": null, "raman_active": true, "kinetic_energy": "Al 74%, Se 26%", "motion": "stretches Al–Se"}, {"frequency_cm-1": 298, "symmetry": "E1 (⊥ c)", "relative_intensity": 100, "raman_active": true, "kinetic_energy": "Al 75%, Se 25%", "motion": "stretches Al–Se"}, {"frequency_cm-1": 298, "symmetry": "E1 (⊥ c)", "relative_intensity": 26, "raman_active": true, "kinetic_energy": "Al 74%, Se 26%", "motion": "stretches Al–Se"}, {"frequency_cm-1": 298, "symmetry": "E2", "relative_intensity": null, "raman_active": true, "kinetic_energy": "Al 74%, Se 26%", "motion": "stretches Al–Se"}, {"frequency_cm-1": 301, "symmetry": "E2", "relative_intensity": null, "raman_active": true, "kinetic_energy": "Al 78%, Se 22%", "motion": "stretches Al–Se"}, {"frequency_cm-1": 301, "symmetry": "E1 (⊥ c)", "relative_intensity": 0, "raman_active": true, "kinetic_energy": "Al 78%, Se 22%", "motion": "stretches Al–Se"}, {"frequency_cm-1": 301, "symmetry": "E1 (⊥ c)", "relative_intensity": 0, "raman_active": true, "kinetic_energy": "Al 78%, Se 22%", "motion": "stretches Al–Se"}, {"frequency_cm-1": 301, "symmetry": "E2", "relative_intensity": null, "raman_active": true, "kinetic_energy": "Al 78%, Se 22%", "motion": "stretches Al–Se"}, {"frequency_cm-1": 321, "symmetry": "A1 (∥ c)", "relative_intensity": 13, "raman_active": true, "kinetic_energy": "Al 75%, Se 25%", "motion": "stretches Al–Se"}, {"frequency_cm-1": 333, "symmetry": "B1", "relative_intensity": null, "raman_active": false, "kinetic_energy": "Al 74%, Se 26%", "motion": "stretches Al–Se"}, {"frequency_cm-1": 333, "symmetry": "A1 (∥ c)", "relative_intensity": 0, "raman_active": true, "kinetic_energy": "Al 74%, Se 26%", "motion": "stretches Al–Se"}, {"frequency_cm-1": 334, "symmetry": "B1", "relative_intensity": null, "raman_active": false, "kinetic_energy": "Al 74%, Se 26%", "motion": "stretches Al–Se"}, {"frequency_cm-1": 461, "symmetry": "B1", "relative_intensity": null, "raman_active": false, "kinetic_energy": "Al 94%"}, {"frequency_cm-1": 461, "symmetry": "A1 (∥ c)", "relative_intensity": 0, "raman_active": true, "kinetic_energy": "Al 94%"}, {"frequency_cm-1": 461, "symmetry": "B1", "relative_intensity": null, "raman_active": false, "kinetic_energy": "Al 94%"}, {"frequency_cm-1": 461, "symmetry": "A1 (∥ c)", "relative_intensity": 0, "raman_active": true, "kinetic_energy": "Al 94%"}]}, "structure": {"cell": {"a": 3.746, "c": 32.928}, "sites": [["Al", "2a", 0, 0, 0], ["Al", "2a", 0, 0, 0.0783], ["Al", "2b", "1/3", "2/3", 0.2503], ["Al", "2b", "1/3", "2/3", 0.3286], ["Se", "2a", 0, 0, 0.2155], ["Se", "2a", 0, 0, 0.3634], ["Se", "2b", "1/3", "2/3", 0.1131], ["Se", "2b", "1/3", "2/3", 0.9652]], "relaxed_in": "r²SCAN+rVV10", "starting_structure": "a guess, made by putting other elements into another crystal's structure, and relaxing or resizing it with learned potentials"}, "ground_state": {"method": "r²SCAN+rVV10", "program": "dft", "energy_above_hull_meV_per_atom": 11, "magnetic_order": "none"}, "notes_on_the_results": {"notes": ["The Born charges, as means over directions and each element's atoms, are 1.70 for Al and −1.70 for Se. A line's dipole needn't follow from the mean Born charges, since their principal values run from 0.92 to 2.09 for Al and from −2.09 to −0.92 for Se.", "The lowest vibration at Γ, at 14 cm⁻¹, is too near zero to tell whether the crystal would distort.", "The remaining notes are on the crystal's structure and ground state.", "The crystal's relaxation moved far from the starting structure."]}, "run_times": {"this_property": ["r²SCAN+rVV10 finite-difference Γ-point phonons with their ground state (16 atoms, 49 k-points): 98 s on 16 vCPUs (Intel Xeon).", "r²SCAN DFPT permittivity and Born charges with their ground state (16 atoms, 49 k-points, further k-points of its own for the field's response): 58 s on 16 vCPUs (Intel Xeon).", "Together these used 42 vCPU-minutes."]}}